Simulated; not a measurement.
{"material": "amorphous Mg₅₄Al₃₆Si₁₀ oxide", "family": "silicate, aluminate and oxynitride glasses", "design": {"Al": 36, "Mg": 54, "Sr": 0, "La": 0, "Y": 0, "Sc": 0, "Ta": 0, "Ti": 0, "nitrogen": 0}, "nominal_atomic_percent": {"Mg": 23.68, "Al": 15.79, "Si": 4.39, "O": 56.14}, "method": "One small cell of this glass, which a learned potential quenched from the melt. r²SCAN in the DFT code relaxed the atoms without spin, in a cell whose volume the potential had set, and HSE06 was run on the result. A gap lies between a cell's highest filled and lowest empty levels at Γ, so tail and defect states count. The formation energy is from the elements' crystals and O₂ and N₂ molecules, with no correction. The quench is many orders of magnitude faster than any real melt's, and the glass has no hydrogen or pores, so a deposited film may be denser or lighter. This composition may crystallise or unmix when it is really melted.", "check_against_measurements": "None of these values has been checked against measurements.", "atoms_in_the_cell": {"Al": 12, "Mg": 19, "O": 43, "Si": 3}, "shows_crystalline_order": false, "formation_energy_ev_per_atom": -2.926, "r2scan_gap_ev": 3.621, "hse06_gap_ev": 4.663, "relaxation": {"converged": true, "steps": 4, "energy_change_ev": -0.046, "largest_force_left_ev_per_angstrom": 0.043}, "structure_from_the_learned_potential": {"cubic_cell_side_angstrom": 9.65, "positions_angstrom": {"Al": [[0.554, 1.11, 2.805], [1.696, 5.771, 6.474], [0.319, 3.194, 7.661], [6.634, 3.972, 8.448], [0.351, 8.243, 3.768], [5.271, 2.424, 0.649], [6.776, 3.046, 5.496], [4.791, 0.886, 7.467], [3.241, 7.945, 7.677], [0.559, 8.396, 8.178], [0.457, 3.572, 4.768], [0.667, 6.06, 1.516]], "Mg": [[7.69, 0.765, 7.344], [7.216, 0.302, 2.748], [4.958, 5.785, 5.543], [7.061, 6.101, 1.148], [2.378, 1.304, 8.923], [2.084, 8.528, 1.152], [8.983, 5.962, 8.515], [5.709, 9.013, 5.428], [7.929, 3.517, 2.701], [8.635, 8.694, 0.652], [5.349, 9.139, 0.323], [8.699, 2.067, 0.128], [6.345, 7.418, 8.25], [3.831, 0.738, 2.384], [4.053, 3.778, 7.25], [1.948, 3.168, 1.496], [2.65, 5.653, 3.537], [4.068, 5.614, 0.381], [2.37, 1.256, 5.475]], "O": [[0.903, 2.534, 6.146], [6.149, 9.452, 8.12], [3.93, 8.47, 1.862], [4.373, 7.26, 8.852], [8.339, 3.513, 4.749], [9.035, 7.225, 4.797], [2.205, 5.153, 1.395], [5.738, 0.976, 1.679], [0.982, 2.704, 9.257], [5.985, 8.531, 3.503], [8.653, 1.778, 2.094], [6.494, 7.131, 6.099], [4.824, 3.931, 9.104], [8.693, 7.57, 7.422], [0.354, 7.241, 0.101], [3.971, 4.316, 4.348], [0.592, 4.921, 7.567], [6.063, 1.593, 6.29], [8.193, 2.853, 7.844], [6.93, 7.954, 0.588], [3.335, 1.965, 7.12], [4.032, 9.097, 6.569], [1.344, 7.229, 2.683], [8.778, 5.233, 1.744], [6.934, 3.082, 0.419], [4.038, 6.963, 4.149], [1.293, 5.131, 4.889], [4.338, 1.225, 9.282], [4.06, 2.974, 1.977], [9.058, 9.063, 2.503], [9.173, 0.175, 8.752], [1.922, 0.873, 1.589], [5.27, 6.184, 1.97], [2.177, 8.998, 8.809], [3.854, 1.59, 4.147], [1.62, 7.476, 6.993], [3.408, 5.585, 6.822], [7.147, 5.604, 8.849], [1.156, 0.117, 4.233], [7.771, 9.346, 5.656], [6.007, 4.202, 6.638], [6.124, 3.011, 3.779], [1.074, 2.821, 3.285]], "Si": [[4.863, 7.517, 2.866], [8.024, 7.761, 5.912], [4.486, 2.998, 3.61]]}}, "structure_relaxed_by_dft": {"cubic_cell_side_angstrom": 9.65, "positions_angstrom": {"Al": [[0.552, 1.097, 2.807], [1.69, 5.767, 6.465], [0.318, 3.189, 7.659], [6.638, 3.974, 8.447], [0.346, 8.244, 3.769], [5.27, 2.426, 0.657], [6.768, 3.055, 5.492], [4.795, 0.887, 7.476], [3.241, 7.944, 7.681], [0.552, 8.397, 8.184], [0.465, 3.553, 4.772], [0.653, 6.057, 1.529]], "Mg": [[7.686, 0.76, 7.329], [7.218, 0.287, 2.74], [4.951, 5.783, 5.532], [7.07, 6.116, 1.158], [2.39, 1.31, 8.917], [2.095, 8.536, 1.16], [8.97, 5.971, 8.485], [5.703, 9.02, 5.428], [7.931, 3.496, 2.708], [8.638, 8.694, 0.644], [5.368, 9.152, 0.33], [8.695, 2.072, 0.133], [6.354, 7.421, 8.252], [3.832, 0.742, 2.385], [4.045, 3.78, 7.244], [1.96, 3.152, 1.503], [2.655, 5.654, 3.541], [4.082, 5.602, 0.38], [2.401, 1.256, 5.468]], "O": [[0.901, 2.517, 6.15], [6.153, 9.458, 8.121], [3.943, 8.469, 1.854], [4.369, 7.265, 8.864], [8.348, 3.496, 4.756], [9.025, 7.223, 4.795], [2.195, 5.147, 1.397], [5.741, 0.977, 1.688], [0.986, 2.7, 9.256], [5.992, 8.523, 3.503], [8.651, 1.766, 2.094], [6.487, 7.145, 6.097], [4.824, 3.924, 9.092], [8.672, 7.596, 7.426], [0.344, 7.232, 0.106], [3.963, 4.325, 4.339], [0.589, 4.918, 7.563], [6.062, 1.597, 6.287], [8.196, 2.846, 7.862], [6.937, 7.957, 0.583], [3.341, 1.958, 7.124], [4.032, 9.101, 6.579], [1.348, 7.224, 2.689], [8.771, 5.224, 1.768], [6.93, 3.088, 0.423], [4.028, 6.976, 4.146], [1.29, 5.119, 4.884], [4.34, 1.213, 9.294], [4.056, 2.977, 1.97], [9.071, 9.057, 2.495], [9.175, 0.176, 8.753], [1.92, 0.879, 1.585], [5.276, 6.194, 1.971], [2.168, 8.998, 8.809], [3.864, 1.605, 4.138], [1.612, 7.475, 6.995], [3.401, 5.585, 6.806], [7.146, 5.607, 8.856], [1.155, 0.113, 4.243], [7.768, 9.351, 5.64], [6.002, 4.208, 6.637], [6.124, 3.03, 3.768], [1.075, 2.806, 3.287]], "Si": [[4.863, 7.524, 2.87], [8.015, 7.772, 5.907], [4.486, 3.015, 3.6]]}}, "run_times": ["a learned potential's quench at 7 K/ps in LAMMPS, 4 melts to a run, 4 runs (397 to 401 atoms): 6,391 to 6,519 s each on 4 vCPUs (AMD EPYC).", "a learned potential's quench of 6 small cells in LAMMPS (80 atoms): 380 s on 4 vCPUs (AMD EPYC).", "r²SCAN relaxation, 6 runs (77 to 82 atoms): 17 to 39 s each on 16 vCPUs (Intel Xeon).", "r²SCAN single point, 6 runs (77 to 82 atoms): 7 to 8 s each on 16 vCPUs (Intel Xeon).", "HSE06 single point, 6 runs (77 to 82 atoms): 17 to 25 s each on 16 vCPUs (Intel Xeon)."]}